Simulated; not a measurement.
{"reaction": "MoO2Cl2 + SiH4 → MoH(O)(SiH3O)Cl2", "what": "Addition in the gas: the Si–H bond of SiH4 adds across Mo=O, with H going to Mo.", "about": "One reaction of two uncharged molecules in the gas. The first is a precursor for atomic layer or chemical vapour deposition, a fragment of one or the product of its earlier exchanges, and the other a co-reactant, etchant, by-product or radical that it may meet. Such reactions run where doses overlap, and are only analogues of those on a surface. The reaction was listed by rule, so the same pair may react faster in another way, and its molecules may never have been made. Each is taken as a monomer, though some, such as BH3 and many of Al's, dimerise. Formulas show which atoms are joined, and no multiple bonds.", "method": {"program": "PySCF 2.15.1, in Gaussian basis sets with density fitting. Elements beyond Kr have scalar-relativistic core potentials, and lighter ones no relativity.", "search": "The learned potential OrbMol-v2 searched each molecule's shapes, conformers and spins. It sought the path from random guesses with the bonds half made, and by drawing the free molecules together, and followed each saddle down on both sides. Isomers of one complex are taken to interconvert freely.", "structures": "The lowest few forms of each molecule and the lowest path's saddles were relaxed in ωB97X-D3(BJ), in def2-TZVP with def2-SVP on C and H. So were that path's intermediates, and the reactants' complex and the deepest one where the potential binds them by over 34 kJ/mol, in one whole spin. That functional also gave the harmonic vibrations (by finite differences), the dipoles, the Mayer bond orders and the Hirshfeld charges, whose free atoms are spherical, spin-restricted Hartree–Fock ones.", "energies": "Single points on those structures in def2-TZVPD, with no counterpoise correction. ωB97M-V is the main method, and each molecule has the spin that is lowest in it. Open shells are unrestricted, and so is a singlet saddle, pair's complex or molecule with a partly filled d shell, where ωB97X-D3(BJ) finds that lower. Those states were tested for stability only in that functional, from which the others start. The d⁰ molecules of Cr, Ru and Os were tested too, unless a doubt says otherwise, but are taken as open shells only where all four functionals prefer that by 8 kJ/mol or more, since exact exchange favours it. Other singlet molecules are restricted and untested. r²SCAN has no exact exchange, and usually puts barriers too low. Spin–orbit coupling is left out, but for the levels of free O, OH and halogen atoms, which are from separate first-order PBE0 runs in our DFT code.", "CCSD(T)": "On restricted Hartree–Fock orbitals with a frozen core, in def2-TZVPP, plus MP2's change on going to def2-QZVPP. It isn't extrapolated to a complete basis. Transition metals' outer s and p shells, and the d shells of Ga to Br and In to I, are correlated in these valence bases with no counterpoise correction, which overbinds their saddles and complexes (by up to 26 kJ/mol, or 39%, in a few tests in MP2).", "thermal_terms": "Ideal gases at 1 bar, of rigid rotors with unscaled harmonic vibrations, each in one conformer. The entropy of modes under about 100 cm⁻¹ is damped by Grimme's formula. All the methods share these terms.", "rates": "Transition-state theory from the free reactants over each saddle, with Eckart's tunnelling. That is in series with their meeting, as hard spheres 5 Å across, and with the products' parting, by detailed balance with such a meeting (or for a single product, with its falling apart at kT/h). They're forward rates, in the limit of high pressure, with any complex in a steady state. An error of 10 kJ/mol changes one eightfold at 300 °C. The shared entropies' error can be tenfold too, and isn't in the spread."}, "known_errors": ["Against measurements on small molecules, ωB97M-V missed three of our five marks. Its reaction enthalpies are off by 7 kJ/mol on average (8%) in 27 cases with no transition metal, which passed, and by 20 (24%) in 14 with one, which missed. Its 16 rates of abstraction are off threefold on average, which passed. Its 12 other rates are off twentyfold, and their changes between like cases by 106%, which missed. The worst are its only two of transition metals: Ti(NMe2)4 with NH3 is ten million times too slow, for no known reason, and Fe(CO)4 with H2, which changes spin, 20,000 times too fast. Its 20 activation energies are off by 7 kJ/mol (42%), which missed. In that order CCSD(T), which lacks that Ti case, is off by 6%, 16%, elevenfold, eightfold and 21%. Four more cases have no calculated rate. Nearly all the rates are of silanes and germanes, and none is of Mo, W, Ru, Rh or Ir, nor of an exchange between centres, a silylation, an addition to an oxo or a transfer of O.", "In 47 random cases with a rate, most of them small, a separate search from other random starts gave one over ten times higher in 1 (2%), by 300,000 times, and over ten times lower in 2.", "DFT refines only the potential's lowest saddle for a stage, unless that fails. "], "molecules": {"MoO2Cl2": {"spin": "singlet", "charges_e": ["Mo +0.89"], "dipole_D": 1.02, "symmetry_number": 2}, "SiH4": {"spin": "singlet", "reacting_bonds": ["Si–H 1.48 Å, order 0.96"], "charges_e": ["Si +0.29"], "dipole_D": 0.0, "symmetry_number": 12}, "MoH(O)(SiH3O)Cl2": {"spin": "singlet", "reacting_bonds": ["Mo–H 1.66 Å, order 0.91", "Si–O 1.67 Å, order 0.95"], "charges_e": ["Mo +0.83", "Si +0.40"], "dipole_D": 2.31, "symmetry_number": 1}}, "the_parted_bond_in_the_product": "Si–H 4.11 Å, order 0.00", "reaction_enthalpy_at_298_K_kJ_mol": {"ωB97M-V": -40.7, "PW6B95-D3(BJ)": -35.0, "PBE0-D3(BJ)": -35.9, "r²SCAN-D4": -28.4, "CCSD(T)": -23.2, "range": "17.5 kJ/mol, 54% of their mean size", "signs": "agree"}, "of_which_zero_point_kJ_mol": 9.1, "reaction_entropy_at_298_K_J_mol_K": -127.3, "ωB97M-V_reaction_free_energy_at_1_bar_kJ_mol": {"100 °C": 7.5, "200 °C": 21.1, "300 °C": 34.7, "400 °C": 48.1}, "paths": [{"whole_spin": "singlet", "tries": 192, "path": "The lowest found. A lower one may exist.", "stages": [{"saddle_between": "the reactants' complex and the product, by descents in DFT", "imaginary_mode_cm-1": "373i", "enthalpy_over_the_free_reactants_at_298_K_kJ_mol": {"ωB97M-V": 87.3, "PW6B95-D3(BJ)": 78.1, "PBE0-D3(BJ)": 75.3, "r²SCAN-D4": 78.2, "CCSD(T)": 91.3, "range": "16.0 kJ/mol, 20% of their mean size", "signs": "agree"}, "of_which_zero_point_kJ_mol": 7.4, "entropy_at_298_K_J_mol_K": -142.3, "parting": ["Si–H 1.71 Å, order 0.40"], "forming": ["Mo–H 1.80 Å, order 0.52", "Si–O 1.93 Å, order 0.57"], "other_bonds_between_the_two": ["Mo–Si 2.82 Å, order 0.26"], "charge_on_the_first_reactants_atoms_e": -0.06, "structure_Å": "Mo 0.00 0.00 0.00; Cl -1.41 1.75 -0.23; Cl -1.49 -1.36 -1.09; O 1.56 0.60 -0.53; O 0.10 -0.36 1.60; Si 2.50 -1.06 -0.76; H 3.57 -0.50 0.11; H 2.65 -2.53 -0.53; H 2.60 -0.87 -2.22; H 0.88 -1.51 -0.43"}]}], "rates": {"°C": [100, 200, 300, 400], "log10_rate_constant_cm3_per_molecule_and_s": {"ωB97M-V": [-26.1, -23.4, -21.6, -20.3], "PW6B95-D3(BJ)": [-24.8, -22.4, -20.7, -19.6], "PBE0-D3(BJ)": [-24.4, -22.1, -20.5, -19.4], "r²SCAN-D4": [-24.8, -22.4, -20.7, -19.6], "CCSD(T)": [-26.6, -23.8, -21.9, -20.6], "range": [2.2, 1.7, 1.4, 1.2]}, "ωB97M-V_log10_chance_per_collision": [-16.7, -14.0, -12.3, -11.1], "ωB97M-V_limited_at_300_°C_by": "a saddle", "ωB97M-V_tunnelling_factor_at_the_highest_saddle": [1.1, 1.1, 1.0, 1.0]}, "doubts": ["A single product has to lose its energy in collisions, so at a reactor's low pressure the rate can be far lower, or the product may fall apart in another way."], "run_times": ["search over shapes, conformers and spins, with the learned potential OrbMol-v2, 3 runs (5 to 10 atoms): 13 to 39 s each on 4 vCPUs (AMD EPYC, Intel Xeon).", "ωB97X-D3(BJ) relaxations and vibrations, and single points in four functionals, in PySCF, 2 runs (5 to 10 atoms): 182 to 1,473 s each on 8 vCPUs (AMD EPYC, Intel Xeon).", "ωB97X-D3(BJ) relaxations and vibrations, and single points in four functionals, in PySCF (5 atoms): 24 s on 4 vCPUs (AMD EPYC).", "search for a reaction's path, with the learned potential OrbMol-v2, 2 runs (10 atoms): 212 to 236 s each on 16 vCPUs (AMD EPYC, Intel Xeon).", "ωB97X-D3(BJ) saddle search and vibrations, and single points in four functionals, in PySCF (10 atoms): 1,209 s on 8 vCPUs (Intel Xeon).", "CCSD(T) in a triple-zeta basis, and MP2 in that and a quadruple-zeta one, in PySCF, 2 runs (10 atoms): 1,121 to 1,201 s each on 16 vCPUs (AMD EPYC).", "CCSD(T) in a triple-zeta basis, and MP2 in that and a quadruple-zeta one, in PySCF (5 atoms): 304 s on 8 vCPUs (AMD EPYC).", "CCSD(T) in a triple-zeta basis, and MP2 in that and a quadruple-zeta one, in PySCF (5 atoms): 38 s on 4 vCPUs (AMD EPYC)."]}